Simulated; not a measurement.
{"material": "amorphous Si₁₆Te₈₄", "family": "chalcogenide glasses", "design": {"Ge": 0, "As": 0, "Sb": 0, "Si": 16, "Ga": 0, "chalcogens": {"Te": 100}}, "nominal_atomic_percent": {"Si": 16, "Te": 84.0}, "method": "One small cell of this glass, which a learned potential quenched from the melt. r²SCAN-D3 in the DFT code relaxed the atoms without spin, in a cell whose volume the potential had set, and HSE06 was run on the result. A gap lies between a cell's highest filled and lowest empty levels at Γ. The gap without tail states leaves about four orbitals per hundred atoms out of each band. The formation energy is from the elements' crystals, with no correction. The quench is many orders of magnitude faster than any real melt's, and the glass has no hydrogen or pores, so a deposited film may be denser or lighter. This composition may crystallise or unmix when it is really melted. In tests r²SCAN-D3 lowered the potential's resting cells by 20 to 75 meV/atom, so the potential's structures are approximate.", "check_against_measurements": "None of these values has been checked against measurements.", "atoms_in_the_cell": {"Si": 13, "Te": 68}, "shows_crystalline_order": false, "formation_energy_ev_per_atom": 0.066, "r2scan_gap_ev": 0.726, "r2scan_gap_without_tail_states_ev": 1.027, "hse06_gap_ev": 1.065, "hse06_gap_without_tail_states_ev": 1.397, "relaxation": {"converged": true, "steps": 40, "energy_change_ev": -4.733, "largest_force_left_ev_per_angstrom": 0.052}, "structure_from_the_learned_potential": {"cubic_cell_side_angstrom": 14.354, "positions_angstrom": {"Si": [[0.952, 5.245, 12.465], [7.506, 4.153, 7.652], [1.634, 7.17, 5.413], [8.976, 7.988, 0.472], [0.971, 6.521, 1.842], [11.055, 10.512, 10.296], [8.257, 6.382, 7.972], [11.43, 12.856, 3.761], [13.322, 12.899, 9.536], [6.704, 10.681, 0.835], [9.888, 4.678, 5.295], [0.202, 13.801, 3.871], [13.932, 12.336, 11.74]], "Te": [[8.419, 4.26, 14.188], [3.616, 0.028, 9.947], [1.958, 6.566, 7.856], [14.146, 0.088, 13.111], [5.277, 9.703, 13.338], [10.483, 1.176, 0.68], [2.584, 8.103, 0.714], [8.487, 13.441, 5.955], [3.393, 8.965, 5.204], [13.753, 3.871, 5.45], [6.45, 11.731, 11.66], [3.211, 2.238, 13.628], [5.063, 11.564, 7.135], [9.991, 7.018, 6.257], [12.144, 10.761, 12.588], [5.87, 13.043, 1.174], [9.095, 10.747, 6.208], [9.13, 10.51, 0.219], [5.114, 8.01, 9.853], [3.7, 10.439, 9.266], [13.957, 0.927, 9.061], [13.324, 7.901, 2.56], [1.823, 12.333, 0.311], [12.486, 9.161, 8.693], [10.8, 12.847, 9.394], [6.005, 5.113, 10.804], [0.132, 4.595, 0.415], [1.063, 1.574, 2.815], [11.289, 3.222, 6.838], [6.395, 3.195, 1.64], [8.728, 9.506, 10.395], [7.5, 2.65, 12.042], [0.006, 11.111, 8.092], [13.299, 12.535, 2.082], [12.497, 2.758, 2.912], [13.674, 8.102, 5.292], [7.132, 6.903, 13.503], [6.169, 0.86, 9.124], [13.367, 5.811, 10.965], [5.098, 3.927, 8.448], [8.531, 7.279, 2.838], [8.99, 2.36, 8.616], [11.272, 4.91, 12.636], [9.492, 6.848, 10.117], [7.514, 3.787, 5.164], [6.582, 9.665, 3.149], [4.307, 1.921, 5.605], [5.768, 12.349, 3.9], [12.601, 1.679, 11.401], [8.739, 0.269, 13.102], [7.296, 12.633, 8.666], [2.649, 7.099, 12.394], [9.457, 14.249, 3.061], [2.118, 12.602, 4.966], [10.872, 10.428, 4.161], [11.278, 7.346, 14.0], [2.142, 3.317, 11.289], [1.756, 11.133, 12.177], [4.732, 13.795, 12.481], [0.922, 4.027, 7.973], [2.193, 0.56, 6.791], [2.376, 10.339, 2.976], [12.712, 14.016, 5.595], [4.356, 4.524, 0.349], [3.899, 1.247, 2.943], [6.261, 7.795, 7.344], [10.542, 4.895, 2.881], [2.125, 5.326, 3.773]]}}, "structure_relaxed_by_dft": {"cubic_cell_side_angstrom": 14.354, "positions_angstrom": {"Si": [[0.989, 5.341, 12.487], [7.556, 4.249, 7.835], [1.504, 7.227, 5.318], [8.901, 8.242, 0.742], [0.213, 6.476, 1.73], [11.125, 10.574, 10.479], [8.474, 6.425, 7.997], [11.762, 12.611, 3.322], [13.334, 12.963, 9.565], [6.976, 11.007, 1.635], [9.603, 4.262, 5.149], [0.555, 13.436, 3.502], [14.041, 12.552, 11.769]], "Te": [[8.665, 4.374, 13.589], [3.305, 0.375, 9.683], [2.249, 6.475, 7.624], [0.054, 0.401, 12.976], [5.267, 9.646, 0.187], [10.49, 0.506, 14.21], [1.038, 8.401, 0.303], [8.744, 13.748, 5.618], [3.653, 8.368, 4.546], [13.416, 3.933, 5.21], [5.734, 11.177, 12.01], [3.344, 2.507, 13.61], [4.614, 11.272, 7.347], [10.3, 6.441, 6.263], [12.453, 10.739, 12.616], [5.954, 13.305, 1.946], [9.984, 11.432, 6.491], [9.177, 10.735, 0.459], [5.376, 8.142, 9.822], [3.129, 9.615, 8.935], [14.031, 0.972, 8.911], [12.496, 7.652, 2.613], [2.337, 13.214, 14.136], [12.203, 9.193, 8.633], [10.789, 12.96, 9.651], [6.228, 5.091, 11.034], [14.31, 4.442, 0.293], [1.436, 1.179, 2.336], [10.949, 2.459, 6.331], [6.97, 3.467, 1.257], [8.931, 9.422, 10.936], [7.556, 2.652, 11.623], [14.193, 11.14, 8.044], [13.649, 12.215, 1.682], [12.36, 2.692, 3.008], [13.786, 8.535, 5.167], [6.881, 7.467, 13.708], [5.927, 0.694, 9.019], [13.501, 6.162, 10.961], [5.209, 3.982, 8.726], [8.232, 7.614, 3.094], [9.353, 2.716, 8.83], [11.83, 4.218, 11.863], [9.864, 6.957, 10.107], [7.151, 3.814, 5.387], [6.948, 10.033, 3.929], [2.724, 2.726, 6.014], [6.127, 13.165, 4.856], [12.178, 1.504, 11.141], [8.59, 13.817, 12.509], [6.569, 12.256, 9.077], [2.7, 7.144, 12.839], [9.831, 14.093, 2.484], [2.471, 12.231, 4.649], [10.797, 10.418, 4.082], [10.951, 7.097, 14.288], [2.256, 3.555, 11.233], [1.996, 11.551, 11.917], [5.686, 13.697, 13.143], [0.845, 4.159, 8.089], [2.225, 0.221, 7.138], [2.44, 10.094, 2.816], [13.027, 13.788, 5.162], [4.606, 4.596, 0.528], [3.829, 1.527, 3.628], [6.816, 8.219, 7.43], [10.102, 4.259, 2.689], [1.426, 5.247, 3.701]]}}, "run_times": ["a learned potential's quench at 0.5 K/ps in LAMMPS, 4 melts to a run, 4 runs (400 atoms): 4,184 to 6,416 s each on 4 vCPUs (AMD EPYC).", "a learned potential's quench of 6 small cells in LAMMPS (81 atoms): 201 s on 4 vCPUs (AMD EPYC).", "r²SCAN-D3 relaxation, 6 runs (81 atoms): 338 to 1,025 s each on 16 vCPUs (AMD EPYC, Intel Xeon).", "r²SCAN-D3 single point, 6 runs (81 atoms): 10 to 18 s each on 16 vCPUs (AMD EPYC, Intel Xeon).", "HSE06 single point, 6 runs (81 atoms): 44 to 83 s each on 16 vCPUs (AMD EPYC, Intel Xeon)."]}